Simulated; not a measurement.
{"subject": "Diffusion of Si along the coincidence interface of Ir(111) with Si-terminated 3C-SiC(111)", "series": ["Solutes and the host's own atoms diffusing along the coincidence interface of Ir(111) with Si-terminated 3C-SiC(111), in which the moving element changes", "Diffusion of Si along interfaces of Ir (fcc), in which the liner or cap changes"], "method": "Plane-wave PAW r²SCAN, at a cutoff of 570 eV, with no spin–orbit coupling, zero-point energy, tunnelling or entropy. The periodic cell has 144 sites and one defect, 9.4 Å from its images. Its size is fixed, as are the atoms at its second interface, 13.2 Å away through the Ir and 10.3 Å on the other side. The perfect crystal's cell has 108 sites, and meshes that are about as dense. A learned potential proposed the defect's forms and the hops between them, some of several atoms at once, from 4.5 Å into the Ir, where heights are negative, to 1.0 Å beyond the interface. The guest wasn't tried on the sites of the SiC or inside that, where it may lie lower. An optimiser of ours then relaxed on r²SCAN's forces the forms that might be lowest, and the forms and saddles of the lowest routes, aiming at 0.03 eV/Å, on 6 k-points and with a Gaussian smearing of 0.25 eV. Those runs had no spin. It passed by those of the host's hops that the potential, corrected by the case's DFT results, put about 0.3 eV or more under their route's top. Hops in which atoms pass from site to site in a ring round the cell were left out. Each relaxed hop was traced from end to end, in steps that move no atom by more than about 1 Å, so a short one may have no points but its ends and its top. No frequencies were calculated. Each energy is a single point on 31 k-points, with a search for lower electronic states, extrapolated from a smearing of 0.15 eV. There the program solves a few k-points and interpolates to the rest, and the search's trials take a coarser mesh. The other methods are such single points on r²SCAN's deciding structures, on 31 k-points, scaled to their own volume of Ir: PBEsol (390 eV, lengths × 0.9959) and RPBE (390 eV, lengths × 1.011). Lengths, charges and moments are r²SCAN's. A route is a chain of hops that carries Si on without end, at least partly along the named direction, and its migration barrier is its highest point over that defect's lowest form. A guest and its vacancy or extra atom travel together, within about half the cell's width, so routes on which they part are left out. Each activation energy counts from the lowest state in its own cell, so where the interface binds the mover it can have a higher one than the crystal and still carry more. An activation energy adds the cost of forming that defect from the lowest state of Si in the same cell, with the host's atoms taken from or given to the perfect crystal.", "known_errors": "In random cases without a gap, a second search, twice as hard and on another potential, changed the easiest direction's value by 0.03 eV on average (2% of the mean value), and by over 0.1 eV in 4 of 32, and the other direction's by 0.02 eV on average (1% of the mean value), and by over 0.1 eV in 3 of 32. In tests, mostly of metals' grain boundaries, a new search in a cell of about twice the area changed the easiest direction's value by 0.15 eV on average (8% of the mean value), and by over 0.1 eV in 7 of 12, and the other direction's by 0.13 eV on average (6% of the mean value), and by over 0.1 eV in 3 of 11. One ordered boundary or interface at 0 K isn't a real one, which is more disordered and has many routes.", "lab_check": "This sort missed its lab check, of activation energies along wires' interfaces. Differences between liners or caps were off by 0.39 eV, or 128% of their measured size. Real liners and caps are often amorphous, and ours are crystals.", "clean_interface": {"method": "r²SCAN", "surface_cells_of_wire_and_partner": [4, 3], "angle_between_their_shortest_lattice_vectors_deg": 30.0, "wire_strain_percent": 0, "partner_principal_strains_percent": [1.9, 1.9], "wire_thickness_A": 13.2, "partner_thickness_A": 10.3, "wire_atoms_in_a_full_layer": 12, "wire_atoms_added_at_the_interface": 0, "wires_outer_layers": [{"atoms": 12, "spacing_from_the_partners_first_layer_A": 2.29}], "pairs_across_the_interface": {"Ir-C": {"shortest_A": 2.82}, "Ir-Si": {"shortest_A": 2.41, "within_3.02_A": {"pairs_per_nm2": 23.4, "mean_A": 2.69}}}, "work_of_separation_J_m2": 4.42, "work_of_parting_one_layer_within_the_wire_J_m2": 4.22, "found_by": "learned potentials' searches over translations and the number of the wire's atoms, with the lowest forms relaxed in r²SCAN. The orientation and termination were chosen, and the interface was kept sharp."}, "in_the_perfect_crystal": [{"defect": "Si on a site", "searched": {"PET-MAD": {"starts": 5, "forms": 1}, "r²SCAN": {"forms": 1}}, "forms": [{"form": "A", "Si": {"neighbours_A": {"Ir": [2.7, 2.7, 2.7, 2.7, 2.7, 2.7, 2.7, 2.7, 2.7, 2.7, 2.7, 2.7]}, "next_atom_beyond_those_A": 3.84, "Voronoi_volume_A3": 13.9, "from_the_nearest_Ir_site_A": 0.0, "Bader_charge_e": 1.0}, "over_the_lowest_form_eV": {"r²SCAN": 0.0}}], "lowest_form_over_the_lowest_state_of_Si_here_eV": {"r²SCAN": 0.0, "PBEsol": 0.0, "RPBE": 0.0}}, {"defect": "Si in place of Ir, with one Ir vacancy", "searched": {"PET-MAD": {"starts": 20, "forms": 4, "paths": 8}, "r²SCAN": {"forms": 3, "paths": 2}}, "forms": [{"form": "A", "Si": {"neighbours_A": {"Ir": [2.57, 2.57, 2.57, 2.58, 2.7, 2.7, 2.81, 2.81, 2.81, 2.81, 2.9]}, "next_atom_beyond_those_A": 3.66, "Voronoi_volume_A3": 15.2, "from_the_nearest_Ir_site_A": 0.22, "Bader_charge_e": 1.0}, "emptiest_Ir_site_before_it_was_emptied": {"neighbours_A": {"Ir": [2.72, 2.72, 2.72, 2.72, 2.72, 2.72, 2.72, 2.72, 2.72, 2.72, 2.72, 2.72]}, "next_atom_beyond_those_A": 3.84, "Voronoi_volume_A3": 14.2}, "nearest_atom_to_that_site_now_A": 2.5, "Si_to_that_A": 2.5, "over_the_lowest_form_eV": {"r²SCAN": 0.0}}, {"form": "B", "Si": {"neighbours_A": {"Ir": [2.63, 2.63, 2.64, 2.64, 2.64, 2.7, 2.7, 2.76, 2.76, 2.76, 2.76, 2.85]}, "next_atom_beyond_those_A": 3.75, "Voronoi_volume_A3": 14.0, "from_the_nearest_Ir_site_A": 0.13, "Bader_charge_e": 1.02}, "emptiest_Ir_site_before_it_was_emptied": {"neighbours_A": {"Ir": [2.72, 2.72, 2.72, 2.72, 2.72, 2.72, 2.72, 2.72, 2.72, 2.72, 2.72, 2.72]}, "next_atom_beyond_those_A": 3.84, "Voronoi_volume_A3": 14.2}, "nearest_atom_to_that_site_now_A": 2.67, "Si_to_that_A": 5.31, "over_the_lowest_form_eV": {"r²SCAN": 0.09}}], "lowest_form_over_the_lowest_state_of_Si_here_eV": {"r²SCAN": 1.51, "PBEsol": 1.73, "RPBE": 1.41}, "main_hops": [{"hop": 1, "between_forms": ["A", "A"], "atoms_that_move_A": [["Si", 2.29]], "Si_at_the_top": {"neighbours_A": {"Ir": [2.34, 2.35, 2.35, 2.35]}, "next_atom_beyond_those_A": 3.0, "Voronoi_volume_A3": 17.0, "Bader_charge_e": 1.72}, "top_over_its_two_ends_eV": {"r²SCAN": [0.1, 0.1]}, "top_over_the_lowest_form_eV": {"r²SCAN": 0.1}}, {"hop": 2, "between_forms": ["A", "A"], "atoms_that_move_A": [["Ir", 2.63]], "Ir_at_the_top": {"neighbours_A": {"Si": [2.27], "Ir": [2.48, 2.53, 2.69, 2.69, 2.79]}, "next_atom_beyond_those_A": 3.23, "Voronoi_volume_A3": 17.8, "Bader_charge_e": -0.45}, "top_over_its_two_ends_eV": {"r²SCAN": [1.7, 1.7]}, "top_over_the_lowest_form_eV": {"r²SCAN": 1.7}}], "lowest_route_in_any_direction": {"hops_in_a_repeat": 4, "repeat_A": 2.72, "highest_hop": 2, "migration_barrier_eV": {"r²SCAN": 1.7, "PBEsol": 1.87, "RPBE": 1.57}}}, {"defect": "Si as an interstitial, or on a site beside an interstitial Ir atom", "not_calculated": "The learned potential put this defect's forms, and any routes that it found, over 1 eV above another's."}], "at_the_interface": [{"defect": "Si on a site", "searched": {"PET-MAD": {"starts": 20, "forms": 4}, "r²SCAN": {"forms": 2}}, "forms": [{"form": "A", "Si": {"height_A": -1.39, "neighbours_A": {"Ir": [2.5, 2.5, 2.5, 2.54, 2.55, 2.55, 2.85, 2.85, 2.85], "C": [3.13], "Si": [3.18, 3.19, 3.19]}, "next_atom_beyond_those_A": 3.7, "Voronoi_volume_A3": 14.4, "from_the_nearest_Ir_site_A": 0.24, "Bader_charge_e": 1.18}, "over_the_lowest_form_eV": {"r²SCAN": 0.0}}], "lowest_form_over_the_lowest_state_of_Si_here_eV": {"r²SCAN": 0.0, "PBEsol": 0.0, "RPBE": 0.0}}, {"defect": "Si in place of Ir, with one Ir vacancy", "searched": {"PET-MAD": {"starts": 96, "forms": 70, "paths": 276}, "r²SCAN": {"forms": 8, "paths": 5, "further_tops_looked_at": 1}}, "forms": [{"form": "A", "Si": {"height_A": -1.38, "neighbours_A": {"Ir": [2.47, 2.47, 2.48, 2.55, 2.55, 2.56, 2.85, 2.85, 2.86], "C": [3.12], "Si": [3.18, 3.18, 3.18]}, "next_atom_beyond_those_A": 3.71, "Voronoi_volume_A3": 14.3, "from_the_nearest_Ir_site_A": 0.23, "Bader_charge_e": 1.29}, "emptiest_Ir_site_before_it_was_emptied": {"height_A": -1.15, "neighbours_A": {"Ir": [2.67, 2.67, 2.67, 2.7, 2.7, 2.7, 2.77, 2.77, 2.77], "C": [2.82], "Si": [2.97, 2.97, 2.97]}, "next_atom_beyond_those_A": 3.84, "Voronoi_volume_A3": 14.8}, "nearest_atom_to_that_site_now_A": 2.62, "Si_to_that_A": 5.44, "over_the_lowest_form_eV": {"r²SCAN": 0.0}}, {"form": "B", "Si": {"height_A": -1.5, "neighbours_A": {"Ir": [2.38, 2.46, 2.46, 2.49, 2.55, 2.82, 2.85, 2.86]}, "next_atom_beyond_those_A": 3.22, "Voronoi_volume_A3": 15.5, "from_the_nearest_Ir_site_A": 0.35, "Bader_charge_e": 1.37}, "emptiest_Ir_site_before_it_was_emptied": {"height_A": -3.35, "neighbours_A": {"Ir": [2.69, 2.7, 2.7, 2.7, 2.7, 2.71, 2.71, 2.72, 2.73, 2.73, 2.73, 2.74]}, "next_atom_beyond_those_A": 3.8, "Voronoi_volume_A3": 14.2}, "nearest_atom_to_that_site_now_A": 2.41, "Si_to_that_A": 2.41, "over_the_lowest_form_eV": {"r²SCAN": 0.02}}, {"form": "C", "Si": {"height_A": -1.35, "neighbours_A": {"Ir": [2.48, 2.49, 2.49, 2.5, 2.56, 2.64, 2.93, 2.95], "Si": [2.88]}, "next_atom_beyond_those_A": 3.3, "Voronoi_volume_A3": 15.7, "from_the_nearest_Ir_site_A": 0.37, "Bader_charge_e": 1.11}, "emptiest_Ir_site_before_it_was_emptied": {"height_A": -1.15, "neighbours_A": {"Ir": [2.67, 2.67, 2.67, 2.7, 2.7, 2.7, 2.77, 2.77, 2.77], "C": [2.82], "Si": [2.97, 2.97, 2.97]}, "next_atom_beyond_those_A": 3.84, "Voronoi_volume_A3": 14.8}, "nearest_atom_to_that_site_now_A": 2.48, "Si_to_that_A": 2.48, "over_the_lowest_form_eV": {"r²SCAN": 0.17}}, {"form": "D", "Si": {"height_A": -1.4, "neighbours_A": {"Ir": [2.39, 2.39, 2.45, 2.52, 2.53, 2.54, 2.76, 3.04], "Si": [2.85]}, "next_atom_beyond_those_A": 3.41, "Voronoi_volume_A3": 14.6, "from_the_nearest_Ir_site_A": 0.32, "Bader_charge_e": 1.37}, "emptiest_Ir_site_before_it_was_emptied": {"height_A": -1.14, "neighbours_A": {"Si": [2.41], "Ir": [2.67, 2.69, 2.72, 2.72, 2.72, 2.72, 2.73, 2.74, 2.77]}, "next_atom_beyond_those_A": 3.35, "Voronoi_volume_A3": 14.8}, "nearest_atom_to_that_site_now_A": 2.16, "Si_to_that_A": 2.75, "over_the_lowest_form_eV": {"r²SCAN": 0.72}}, {"form": "E", "Si": {"height_A": -1.42, "neighbours_A": {"Ir": [2.37, 2.46, 2.52, 2.52, 2.62, 2.63, 2.7, 2.85], "Si": [2.82]}, "next_atom_beyond_those_A": 3.42, "Voronoi_volume_A3": 15.0, "from_the_nearest_Ir_site_A": 0.31, "Bader_charge_e": 1.17}, "emptiest_Ir_site_before_it_was_emptied": {"height_A": -1.14, "neighbours_A": {"Si": [2.41], "Ir": [2.67, 2.69, 2.72, 2.72, 2.72, 2.72, 2.73, 2.74, 2.77]}, "next_atom_beyond_those_A": 3.35, "Voronoi_volume_A3": 14.8}, "nearest_atom_to_that_site_now_A": 2.41, "Si_to_that_A": 2.85, "over_the_lowest_form_eV": {"r²SCAN": 1.01}}], "lowest_form_over_the_lowest_state_of_Si_here_eV": {"r²SCAN": 1.18, "PBEsol": 1.4, "RPBE": 1.08}, "main_hops": [{"hop": 1, "between_forms": ["D", "E"], "atoms_that_move_A": [["Si", 2.85]], "Si_at_the_top": {"height_A": -1.4, "neighbours_A": {"Ir": [2.26, 2.27, 2.29, 2.52]}, "next_atom_beyond_those_A": 2.83, "Voronoi_volume_A3": 16.8, "Bader_charge_e": 1.77}, "top_over_its_two_ends_eV": {"r²SCAN": [0.56, 0.26]}, "top_over_the_lowest_form_eV": {"r²SCAN": 1.28}}, {"hop": 2, "between_forms": ["D", "E"], "atoms_that_move_A": [["Ir", 2.75]], "Ir_at_the_top": {"height_A": -0.87, "neighbours_A": {"Si": [2.35, 2.47, 2.92], "Ir": [2.62, 2.63, 2.82, 2.97], "C": [2.68]}, "next_atom_beyond_those_A": 3.08, "Voronoi_volume_A3": 17.3, "Bader_charge_e": -0.62}, "top_over_its_two_ends_eV": {"r²SCAN": [1.28, 0.99]}, "top_over_the_lowest_form_eV": {"r²SCAN": 2.0}}, {"hop": 3, "between_forms": ["C", "D"], "atoms_that_move_A": [["Ir", 2.04]], "Ir_at_the_top": {"height_A": -1.17, "neighbours_A": {"Si": [2.35, 2.4], "Ir": [2.51, 2.55]}, "next_atom_beyond_those_A": 2.88, "Voronoi_volume_A3": 18.4, "Bader_charge_e": -0.77}, "top_over_its_two_ends_eV": {"r²SCAN": [1.84, 1.29]}, "top_over_the_lowest_form_eV": {"r²SCAN": 2.01}}], "lowest_route_along_[-101]": {"hops_in_a_repeat": 10, "repeat_A": {"[-101]": 5.44, "[1-21]": 0.0}, "highest_hop": 3, "migration_barrier_eV": {"r²SCAN": 2.01, "PBEsol": 2.15, "RPBE": 1.91}}, "lowest_route_along_[1-21]": {"hops_in_a_repeat": 10, "repeat_A": {"[-101]": 2.72, "[1-21]": 4.71}, "highest_hop": 3, "migration_barrier_eV": {"r²SCAN": 2.01, "PBEsol": 2.15, "RPBE": 1.91}}}, {"defect": "Si as an interstitial, or on a site beside an interstitial Ir atom", "searched": {"PET-MAD": {"starts": 136, "forms": 59, "paths": 741}, "r²SCAN": {"forms": 13, "paths": 6, "further_tops_looked_at": 28}}, "forms": [{"form": "A", "Si": {"height_A": 0.28, "neighbours_A": {"C": [1.74], "Ir": [2.19, 2.23, 2.32], "Si": [2.31, 2.33, 2.38]}, "next_atom_beyond_those_A": 3.29, "Voronoi_volume_A3": 10.9, "from_the_nearest_Ir_site_A": 1.96, "Bader_charge_e": 2.36}, "host_atoms_well_off_their_sites": 1, "over_the_lowest_form_eV": {"r²SCAN": 0.0}}, {"form": "B", "Si": {"height_A": -1.98, "neighbours_A": {"Ir": [2.2, 2.2, 2.25, 2.25, 2.32, 2.54]}, "next_atom_beyond_those_A": 2.93, "Voronoi_volume_A3": 11.6, "from_the_nearest_Ir_site_A": 1.37, "Bader_charge_e": 2.18}, "host_atoms_well_off_their_sites": 1, "over_the_lowest_form_eV": {"r²SCAN": 0.51}}, {"form": "C", "Si": {"height_A": -1.45, "neighbours_A": {"Ir": [2.31, 2.43, 2.43, 2.48, 2.53, 2.68, 2.69, 2.81, 2.98, 3.08], "Si": [2.65]}, "next_atom_beyond_those_A": 3.44, "Voronoi_volume_A3": 13.1, "from_the_nearest_Ir_site_A": 0.44, "Bader_charge_e": 1.55}, "Ir_atom_farthest_off_a_site": {"height_A": 0.55, "neighbours_A": {"C": [2.19, 2.25, 2.39], "Si": [2.26, 2.31, 2.31, 2.34]}, "next_atom_beyond_those_A": 2.68, "Voronoi_volume_A3": 11.2, "from_the_nearest_Ir_site_A": 1.9}, "Si_to_that_A": 2.31, "host_atoms_well_off_their_sites": 2, "over_the_lowest_form_eV": {"r²SCAN": 0.62}}], "lowest_form_over_the_lowest_state_of_Si_here_eV": {"r²SCAN": 2.62, "PBEsol": 2.63, "RPBE": 2.39}, "main_hops": [{"hop": 1, "between_forms": ["one that isn't listed", "one that isn't listed"], "atoms_that_move_A": [["Ir", 1.57], ["Si", 0.83], ["Si", 0.83], ["Si", 0.82]], "Si_at_the_top": {"height_A": -1.53, "neighbours_A": {"Ir": [2.27, 2.33, 2.42, 2.45, 2.51, 2.52, 2.72]}, "next_atom_beyond_those_A": 2.95, "Voronoi_volume_A3": 13.2, "Bader_charge_e": 1.63}, "top_over_the_lowest_form_eV": {"r²SCAN": 1.55}}, {"hop": 2, "between_forms": ["C", "B"], "atoms_that_move_A": [["Si", 1.56], ["Ir", 1.55], ["Si", 0.97], ["Ir", 0.94]], "Si_at_the_top": {"height_A": -1.66, "neighbours_A": {"Ir": [2.2, 2.25, 2.32, 2.36, 2.36]}, "next_atom_beyond_those_A": 2.75, "Voronoi_volume_A3": 12.6, "Bader_charge_e": 2.08}, "top_over_its_two_ends_eV": {"r²SCAN": [0.98, 1.08]}, "top_over_the_lowest_form_eV": {"r²SCAN": 1.59}}], "lowest_route_along_[-101]": {"hops_in_a_repeat": 13, "repeat_A": {"[-101]": 2.72, "[1-21]": 4.71}, "highest_hop": 2, "migration_barrier_eV": {"r²SCAN": 1.59, "PBEsol": 1.48, "RPBE": 1.46}}, "lowest_route_along_[1-21]": {"hops_in_a_repeat": 13, "repeat_A": {"[-101]": 2.72, "[1-21]": 4.71}, "highest_hop": 2, "migration_barrier_eV": {"r²SCAN": 1.59, "PBEsol": 1.48, "RPBE": 1.46}}}], "result": {"in the perfect crystal": {"carried_in_r²SCAN_by": "Si in place of Ir, with one Ir vacancy", "activation_energy_eV": {"r²SCAN": 3.21, "PBEsol": 3.6, "RPBE": 2.99}}, "along [-101]": {"carried_in_r²SCAN_by": "Si in place of Ir, with one Ir vacancy", "activation_energy_eV": {"r²SCAN": 3.19, "PBEsol": 3.55, "RPBE": 2.99}}, "along [1-21]": {"carried_in_r²SCAN_by": "Si in place of Ir, with one Ir vacancy", "activation_energy_eV": {"r²SCAN": 3.19, "PBEsol": 3.55, "RPBE": 2.99}}, "segregation_energy_eV_negative_if_bound": {"r²SCAN": -0.68, "PBEsol": -0.48, "RPBE": -0.62}, "easiest_top_over_the_lowest_state_in_the_perfect_crystal_eV": {"r²SCAN": 2.51, "PBEsol": 3.06, "RPBE": 2.37}, "easiest_direction_less_the_perfect_crystal_eV": {"r²SCAN": -0.03, "PBEsol": -0.06, "RPBE": 0.0}, "agreement": "In PBEsol the activation energy is lower along the interface. In r²SCAN and RPBE the difference is within 0.05 eV of zero. They span 0.06 eV, or 100% of the largest.", "with_the_segregation_energy_counted": {"about": "That difference plus the segregation energy is the change in the activation energy of the flux of Si, while it's dilute and in equilibrium with the perfect crystal. A strongly bound one soon fills its sites, and then gains less.", "easiest_direction_less_the_perfect_crystal_eV": {"r²SCAN": -0.71, "PBEsol": -0.54, "RPBE": -0.62}, "agreement": "The methods agree on the sign. In r²SCAN, PBEsol and RPBE that flux has a lower activation energy along the interface. They span 0.17 eV, or 24% of the largest."}, "log10_rates": {"about": "The common logarithm of (kT/h) exp(−E/kT), per second, with that activation energy as E. The prefactor is assumed, and entropies and correlation are left out, so it may be off by a few powers of ten.", "at_100_C": {"easiest direction": {"r²SCAN": -30.2, "PBEsol": -35.1, "RPBE": -27.5, "spread": 7.6}, "perfect crystal": {"r²SCAN": -30.5, "PBEsol": -35.7, "RPBE": -27.5, "spread": 8.2}}, "at_400_C": {"easiest direction": {"r²SCAN": -10.7, "PBEsol": -13.4, "RPBE": -9.2, "spread": 4.2}, "perfect crystal": {"r²SCAN": -10.9, "PBEsol": -13.8, "RPBE": -9.2, "spread": 4.6}}}}, "structures": {"of": "Si in place of Ir, with one Ir vacancy, at the interface, relaxed in r²SCAN", "cell_A": [[8.1561, 4.7089, 0.0], [-8.1561, 4.7089, 0.0], [0.0, 0.0, 23.4848]], "interface_at_z_A": 11.74, "symbols": "Si Si Si C C C Si Si Si C C C Si Si Si C C C Ir Ir Ir Ir Ir Ir Ir Ir Ir Ir Ir Ir Si Si Si C C C Si Si Si C C C Si Si Si C C C Si Si Si C C C Si Si Si C C C Si Si Si C C C Si Si Si C C C Si Si Si C C C Si Si Si C C C Ir Ir Ir Ir Ir Ir Ir Ir Ir Ir Ir Ir Ir Ir Ir Ir Ir Ir Ir Ir Ir Ir Ir Ir Ir Ir Ir Ir Ir Ir Ir Ir Ir Ir Ir Ir Ir Ir Ir Ir Ir Ir Ir Ir Ir Ir Ir Ir Ir Ir Ir Ir Ir Ir Ir Ir Ir Ir Si", "lowest_form_A": [[2.73, 1.57, 20.45], [-2.7, 4.69, 20.45], [-0.01, 3.13, 20.45], [-1.8, 3.13, 20.97], [0.91, 1.56, 21.09], [0.91, 4.7, 21.06], [0.01, 6.28, 20.45], [-5.42, 9.4, 20.45], [-2.72, 7.84, 20.45], [-4.52, 7.84, 20.97], [-1.8, 6.27, 21.09], [-1.8, 9.41, 21.06], [5.45, 6.28, 20.45], [0.02, 9.4, 20.45], [2.71, 7.84, 20.45], [0.91, 7.84, 20.97], [3.63, 6.27, 21.09], [3.63, 9.41, 21.06], [0.9, 3.14, 23.01], [2.29, 0.78, 23.01], [4.99, 0.76, 23.01], [-1.8, 3.13, 23.06], [-1.82, 7.85, 23.01], [-0.43, 5.49, 23.01], [2.27, 5.46, 23.01], [-4.52, 7.84, 23.06], [3.62, 7.85, 23.01], [5.01, 5.49, 23.01], [7.7, 5.46, 23.01], [0.91, 7.84, 23.06], [2.78, 1.56, 12.93], [2.69, 4.63, 12.91], [-0.02, 3.18, 12.93], [-1.81, 3.14, 13.6], [0.91, 1.56, 13.48], [0.91, 4.7, 13.6], [0.91, 4.7, 15.46], [-1.81, 3.13, 15.45], [0.91, 1.56, 15.41], [-0.89, 1.56, 16.06], [-0.91, 4.71, 16.05], [1.82, 3.12, 16.06], [1.82, 3.12, 17.94], [-0.89, 1.56, 17.94], [-0.9, 4.7, 17.94], [-2.72, 4.71, 18.56], [0.02, 3.13, 18.56], [2.72, 1.55, 18.56], [0.06, 6.26, 12.86], [-0.02, 9.36, 12.93], [-2.73, 7.88, 12.86], [-4.51, 7.84, 13.59], [-1.8, 6.27, 13.42], [-1.81, 9.4, 13.6], [-1.8, 9.41, 15.46], [-4.52, 7.84, 15.45], [-1.8, 6.27, 15.38], [-3.61, 6.27, 16.05], [-3.62, 9.41, 16.06], [-0.9, 7.83, 16.05], [-0.9, 7.83, 17.94], [-3.61, 6.27, 17.94], [-3.62, 9.41, 17.94], [-5.44, 9.42, 18.56], [-2.7, 7.84, 18.56], [0.0, 6.26, 18.56], [5.52, 6.27, 12.91], [5.42, 9.37, 12.86], [2.69, 7.9, 12.91], [0.91, 7.83, 13.59], [3.63, 6.27, 13.42], [3.64, 9.41, 13.6], [3.63, 9.41, 15.46], [0.91, 7.84, 15.45], [3.63, 6.27, 15.4], [1.83, 6.27, 16.06], [1.82, 9.41, 16.06], [4.54, 7.83, 16.06], [4.54, 7.83, 17.94], [1.83, 6.27, 17.94], [1.82, 9.41, 17.94], [0.0, 9.41, 18.56], [2.74, 7.84, 18.56], [5.44, 6.26, 18.56], [2.26, 2.33, 1.74], [0.91, 4.7, 1.68], [-1.81, 4.71, 1.74], [-0.43, 2.34, 1.74], [3.64, 1.55, 3.93], [2.27, 3.91, 3.94], [-0.44, 3.92, 3.93], [0.91, 1.56, 3.97], [4.99, 0.79, 6.18], [-1.82, 3.14, 6.17], [0.92, 3.14, 6.15], [2.28, 0.77, 6.15], [-1.79, 4.71, 8.43], [-0.46, 2.33, 8.35], [2.26, 2.36, 8.35], [0.89, 4.71, 8.4], [-0.3, 3.7, 10.61], [3.38, 1.54, 10.61], [2.34, 4.02, 10.59], [-0.45, 7.04, 1.74], [-1.81, 9.4, 1.68], [-4.53, 9.42, 1.74], [-3.15, 7.05, 1.74], [0.92, 6.27, 3.94], [-0.45, 8.62, 3.93], [-3.16, 8.63, 3.94], [-1.81, 6.27, 3.98], [2.27, 5.49, 6.16], [-4.51, 7.85, 6.17], [-1.79, 7.83, 6.18], [-0.45, 5.48, 6.18], [-4.51, 9.41, 8.37], [-3.16, 7.03, 8.44], [-0.47, 7.06, 8.43], [-1.8, 9.38, 8.4], [-3.11, 8.54, 10.58], [0.82, 6.26, 10.58], [-0.33, 8.86, 10.61], [4.98, 7.04, 1.74], [3.63, 9.4, 1.68], [0.91, 9.42, 1.74], [2.28, 7.05, 1.74], [6.35, 6.27, 3.94], [4.99, 8.62, 3.94], [2.27, 8.62, 3.94], [3.63, 6.27, 3.96], [7.7, 5.48, 6.15], [0.92, 7.82, 6.17], [3.64, 7.84, 6.15], [4.99, 5.48, 6.15], [0.93, 9.41, 8.35], [2.26, 7.04, 8.37], [4.98, 7.07, 8.37], [3.66, 9.42, 8.4], [2.33, 8.51, 10.59], [3.63, 6.27, 10.59], [6.22, 6.27, 10.59], [5.04, 8.71, 10.58], [0.92, 1.56, 10.36]], "top_of_the_easiest_route_A": [[2.73, 1.57, 20.45], [-2.7, 4.69, 20.45], [-0.01, 3.13, 20.45], [-1.8, 3.13, 20.97], [0.91, 1.56, 21.09], [0.91, 4.7, 21.06], [0.01, 6.28, 20.45], [-5.42, 9.4, 20.45], [-2.72, 7.84, 20.45], [-4.52, 7.84, 20.97], [-1.8, 6.27, 21.09], [-1.8, 9.41, 21.06], [5.45, 6.28, 20.45], [0.02, 9.4, 20.45], [2.71, 7.84, 20.45], [0.91, 7.84, 20.97], [3.63, 6.27, 21.09], [3.63, 9.41, 21.06], [0.9, 3.14, 23.01], [2.29, 0.78, 23.01], [4.99, 0.76, 23.01], [-1.8, 3.13, 23.06], [-1.82, 7.85, 23.01], [-0.43, 5.49, 23.01], [2.27, 5.46, 23.01], [-4.52, 7.84, 23.06], [3.62, 7.85, 23.01], [5.01, 5.49, 23.01], [7.7, 5.46, 23.01], [0.91, 7.84, 23.06], [2.83, 1.54, 12.93], [2.71, 4.62, 12.88], [0.02, 3.1, 13.02], [-1.78, 3.14, 13.56], [0.97, 1.49, 13.48], [0.91, 4.67, 13.57], [0.92, 4.69, 15.45], [-1.79, 3.13, 15.44], [0.94, 1.54, 15.44], [-0.88, 1.56, 16.05], [-0.9, 4.7, 16.05], [1.83, 3.12, 16.05], [1.83, 3.12, 17.94], [-0.89, 1.56, 17.94], [-0.9, 4.7, 17.94], [-2.71, 4.7, 18.55], [0.02, 3.13, 18.56], [2.73, 1.55, 18.56], [0.06, 6.28, 12.89], [-0.01, 9.32, 12.91], [-2.72, 7.9, 12.88], [-4.5, 7.83, 13.6], [-1.77, 6.31, 13.5], [-1.79, 9.42, 13.6], [-1.79, 9.41, 15.46], [-4.51, 7.84, 15.45], [-1.79, 6.29, 15.41], [-3.6, 6.27, 16.06], [-3.61, 9.41, 16.05], [-0.88, 7.84, 16.07], [-0.89, 7.84, 17.95], [-3.6, 6.27, 17.94], [-3.61, 9.41, 17.94], [-5.43, 9.41, 18.56], [-2.7, 7.84, 18.56], [0.01, 6.26, 18.55], [5.52, 6.26, 12.88], [5.48, 9.42, 12.9], [2.71, 7.9, 12.88], [0.94, 7.82, 13.6], [3.64, 6.26, 13.42], [3.69, 9.39, 13.59], [3.66, 9.4, 15.45], [0.93, 7.83, 15.46], [3.64, 6.26, 15.39], [1.84, 6.26, 16.05], [1.84, 9.4, 16.06], [4.55, 7.82, 16.04], [4.55, 7.83, 17.94], [1.83, 6.26, 17.94], [1.83, 9.41, 17.95], [0.01, 9.42, 18.56], [2.74, 7.83, 18.55], [5.45, 6.26, 18.56], [2.26, 2.34, 1.74], [0.91, 4.7, 1.68], [-1.82, 4.71, 1.74], [-0.44, 2.34, 1.75], [3.62, 1.56, 3.93], [2.26, 3.91, 3.94], [-0.45, 3.92, 3.92], [0.91, 1.56, 3.98], [4.97, 0.78, 6.14], [-1.82, 3.1, 6.16], [0.9, 3.14, 6.15], [2.27, 0.77, 6.17], [-1.78, 4.67, 8.24], [-0.44, 2.33, 8.46], [2.22, 2.36, 8.36], [0.89, 4.72, 8.35], [0.56, 1.99, 11.0], [3.32, 1.59, 10.63], [2.31, 4.0, 10.58], [-0.46, 7.05, 1.75], [-1.81, 9.4, 1.68], [-4.54, 9.42, 1.74], [-3.16, 7.05, 1.74], [0.91, 6.28, 3.94], [-0.47, 8.63, 3.94], [-3.18, 8.63, 3.95], [-1.82, 6.28, 3.96], [2.26, 5.5, 6.14], [-4.54, 7.84, 6.19], [-1.82, 7.84, 6.18], [-0.46, 5.49, 6.13], [-4.53, 9.4, 8.38], [-3.16, 7.01, 8.46], [-0.47, 7.08, 8.37], [-1.82, 9.38, 8.38], [-3.14, 8.58, 10.6], [0.67, 6.26, 10.59], [-0.39, 8.82, 10.59], [4.98, 7.04, 1.74], [3.63, 9.41, 1.68], [0.9, 9.42, 1.74], [2.28, 7.05, 1.74], [6.34, 6.26, 3.93], [4.98, 8.62, 3.93], [2.26, 8.63, 3.94], [3.62, 6.27, 3.97], [7.69, 5.49, 6.15], [0.9, 7.85, 6.19], [3.62, 7.85, 6.17], [4.98, 5.48, 6.16], [0.91, 9.43, 8.37], [2.25, 7.05, 8.39], [4.95, 7.06, 8.38], [3.65, 9.42, 8.43], [2.27, 8.56, 10.59], [3.54, 6.29, 10.57], [6.15, 6.28, 10.57], [5.55, 9.78, 10.57], [-0.44, 4.06, 10.36]]}, "run_times": ["search for forms and paths on the learned potential PET-MAD, 24 runs (107 to 145 atoms): 3 to 1,347 s each on 8 vCPUs (AMD EPYC, Intel Xeon).", "search for forms and paths on the learned potential PET-MAD, 2 runs (143 to 145 atoms): 1,647 to 6,520 s each on 16 vCPUs (AMD EPYC).", "force constants on the learned potential PET-MAD, from which DFT's optimiser starts, 14 runs (143 to 145 atoms): 45 to 167 s each on 8 vCPUs (AMD EPYC, Intel Xeon).", "r²SCAN relaxations of forms, paths and saddles in the DFT code, 20 runs (143 to 145 atoms): 12 to 274 s each on one H100.", "r²SCAN single point, with a search for lower electronic states, in the DFT code, 15 runs (108 to 145 atoms): 43 to 68 s each on one H100.", "PBEsol stresses of the perfect crystal, for its lattice, in the DFT code (1 atoms): 5 s on 16 vCPUs (AMD EPYC).", "PBEsol single point, with a search for lower electronic states, in the DFT code, 11 runs (107 to 145 atoms): 20 to 27 s each on one H100.", "RPBE stresses of the perfect crystal, for its lattice, in the DFT code (1 atoms): 5 s on 16 vCPUs (AMD EPYC).", "RPBE single point, with a search for lower electronic states, in the DFT code, 11 runs (107 to 145 atoms): 21 to 30 s each on one H100.", "r²SCAN single point, with a search for lower electronic states, in the DFT code, 2 runs (108 to 144 atoms): 42 to 49 s each on one H200.", "PBEsol single point, with a search for lower electronic states, in the DFT code, 2 runs (108 to 144 atoms): 110 to 323 s each on 16 vCPUs (AMD EPYC).", "RPBE single point, with a search for lower electronic states, in the DFT code, 2 runs (108 to 144 atoms): 113 to 300 s each on 16 vCPUs (AMD EPYC).", "r²SCAN relaxations of forms, paths and saddles in the DFT code, 5 runs (107 to 108 atoms): 547 to 1,290 s each on 8 vCPUs (AMD EPYC, Intel Xeon).", "r²SCAN single point, with a search for lower electronic states, in the DFT code, 4 runs (107 atoms): 375 to 404 s each on 16 vCPUs (AMD EPYC)."]}